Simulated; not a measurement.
{"reaction": "SiCl3(CH2CH2CH3) + cyclo[OSiH2OSiH2OSiH2] → SiCl2(CH2CH2CH3)(OSiH2OSiH2OSiH2Cl)", "site": "cyclo[OSiH2OSiH2OSiH2] stands for a siloxane ring of three Si. The surface is silica.", "what": "Exchange, which opens the ring. It breaks Si–Cl and Si–O, and makes Si–O and Si–Cl.", "about": "In area-selective deposition, unwanted growth often starts at a few sites or flaws of the surface that should stay bare. This is one first reaction at such a site, of a precursor, a fragment of one, an inhibitor, a co-reactant or a by-product. The second reactant is a small molecule that stands for one site of a surface, and its other groups only cap the bonds that would go on into the solid. It's free in the gas, so it lacks the solid's stiffness, crowding and neighbouring sites, and a cap that bends round and binds can set a value or a trend. Each molecule is taken as a monomer, though some dimerise, as many of Al's do. The entropies and rates are those of two free molecules, so they don't give a chance of sticking to a surface. The reaction was listed by rule, so the same pair may react faster in another way, and its molecules may never have been made. A complex may be held by a cap, and needn't be the lowest. Formulas show which atoms were joined at the start, and no multiple bonds.", "method": {"program": "PySCF 2.15.1, in Gaussian basis sets with density fitting. Elements beyond Kr have scalar-relativistic core potentials, and lighter ones no relativity.", "search": "The learned potential OrbMol-v2 searched each molecule's shapes, conformers and spins. It sought the path from random guesses with the bonds half made, and by drawing the free molecules together, and followed each saddle down on both sides. Isomers of one complex are taken to interconvert freely.", "structures": "The lowest few forms of each molecule and the lowest path's saddles were relaxed in ωB97X-D3(BJ), in def2-TZVP with def2-SVP on C and H. So were that path's intermediates, and the reactants' complex and the deepest one where the potential binds them by over 34 kJ/mol, in one whole spin. That functional also gave the harmonic vibrations (by finite differences), the dipoles, the Mayer bond orders and the Hirshfeld charges, whose free atoms are spherical, spin-restricted Hartree–Fock ones.", "energies": "Single points on those structures in def2-TZVPD, with no counterpoise correction. ωB97M-V is the main method, and each molecule has the spin that is lowest in it. Open shells are unrestricted, and so is a singlet saddle, pair's complex or molecule with a partly filled d shell, where ωB97X-D3(BJ) finds that lower. Those states were tested for stability only in that functional, from which the others start. The d⁰ molecules of Cr, Ru and Os were tested too, unless a doubt says otherwise, but are taken as open shells only where all four functionals prefer that by 8 kJ/mol or more, since exact exchange favours it. Other singlet molecules are restricted and untested. r²SCAN has no exact exchange, and usually puts barriers too low. Spin–orbit coupling is left out, but for the levels of free O, OH and halogen atoms, which are from separate first-order PBE0 runs in our DFT code.", "thermal_terms": "Ideal gases at 1 bar, of rigid rotors with unscaled harmonic vibrations, each in one conformer. The entropy of modes under about 100 cm⁻¹ is damped by Grimme's formula. All the methods share these terms.", "rates": "Transition-state theory from the free reactants over each saddle, with Eckart's tunnelling. That is in series with their meeting, as hard spheres 5 Å across, and with the products' parting, by detailed balance with such a meeting (or for a single product, with its falling apart at kT/h). They're forward rates, in the limit of high pressure, with any complex in a steady state. An error of 10 kJ/mol changes one eightfold at 300 °C. The shared entropies' error can be tenfold too, and isn't in the spread."}, "known_errors": ["Against measurements on small molecules, ωB97M-V missed three of our five marks. Its reaction enthalpies are off by 7 kJ/mol on average (8%) in 27 cases with no transition metal, which passed, and by 20 (24%) in 14 with one, which missed. Its 16 rates of abstraction are off threefold on average, which passed. Its 12 other rates are off twentyfold, and their changes between like cases by 106%, which missed. The worst are its only two of transition metals: Ti(NMe2)4 with NH3 is ten million times too slow, for no known reason, and Fe(CO)4 with H2, which changes spin, 20,000 times too fast. Its 20 activation energies are off by 7 kJ/mol (42%), which missed. In that order CCSD(T), which lacks that Ti case, is off by 6%, 16%, elevenfold, eightfold and 21%. Four more cases have no calculated rate. Nearly all the rates are of silanes and germanes, and none is of Mo, W, Ru, Rh or Ir, nor of an exchange between centres, a silylation, an addition to an oxo or a transfer of O.", "In 47 random cases with a rate, most of them small, a separate search from other random starts gave one over ten times higher in 1 (2%), by 300,000 times, and over ten times lower in 2.", "DFT refines only the potential's lowest saddle for a stage, unless that fails. ", "No site's model was checked against a measurement on a surface. So a small difference between two sites may be chance."], "molecules": {"SiCl3(CH2CH2CH3)": {"spin": "singlet", "reacting_bonds": ["Si–Cl 2.04 Å, order 1.20"], "charges_e": ["Si +0.36"], "dipole_D": 2.25, "symmetry_number": 1}, "cyclo[OSiH2OSiH2OSiH2]": {"spin": "singlet", "reacting_bonds": ["Si–O 1.64 Å, order 1.11"], "charges_e": ["Si +0.51"], "dipole_D": 0.0, "symmetry_number": 6}, "SiCl2(CH2CH2CH3)(OSiH2OSiH2OSiH2Cl)": {"spin": "singlet", "reacting_bonds": ["Si–O 1.62 Å, order 1.19", "Si–Cl 2.05 Å, order 1.13"], "charges_e": ["Si +0.43", "Si +0.43"], "dipole_D": 2.74, "symmetry_number": 1}}, "the_parted_bond_in_the_product": "Si–Cl 3.88 Å, order 0.00", "reaction_enthalpy_at_298_K_kJ_mol": {"ωB97M-V": -45.3, "PW6B95-D3(BJ)": -47.2, "PBE0-D3(BJ)": -46.8, "r²SCAN-D4": -44.5, "range": "2.7 kJ/mol, 6% of their mean size", "signs": "agree"}, "of_which_zero_point_kJ_mol": 2.3, "reaction_entropy_at_298_K_J_mol_K": -153.9, "ωB97M-V_reaction_free_energy_at_1_bar_kJ_mol": {"100 °C": 13.6, "200 °C": 31.1, "300 °C": 48.6, "400 °C": 66.2}, "paths": [{"whole_spin": "singlet", "tries": 208, "path": "The lowest found. A lower one may exist.", "stages": [{"saddle_between": "the reactants' complex and the product, by descents in DFT", "imaginary_mode_cm-1": "147i", "enthalpy_over_the_free_reactants_at_298_K_kJ_mol": {"ωB97M-V": 109.1, "PW6B95-D3(BJ)": 106.4, "PBE0-D3(BJ)": 109.6, "r²SCAN-D4": 116.6, "range": "10.2 kJ/mol, 9% of their mean size", "signs": "agree"}, "of_which_zero_point_kJ_mol": 4.4, "entropy_at_298_K_J_mol_K": -194.3, "parting": ["Si–Cl 2.99 Å, order 0.14", "Si–O 2.00 Å, order 0.48"], "forming": ["Si–O 1.70 Å, order 0.93", "Si–Cl 2.21 Å, order 0.90"], "charge_on_the_first_reactants_atoms_e": 0.03, "structure_Å": "C 0.00 0.00 0.00; H -0.59 0.11 0.92; H -0.06 0.95 -0.56; H -0.48 -0.78 -0.61; C 1.45 -0.36 0.31; H 1.48 -1.30 0.88; H 1.90 0.41 0.97; C 2.30 -0.49 -0.97; H 2.42 0.50 -1.46; H 1.81 -1.14 -1.70; Si 4.01 -1.09 -0.66; Cl 5.37 -0.88 -2.14; Cl 3.15 -3.33 -2.44; Cl 4.78 0.09 0.86; O 4.09 -2.63 0.07; Si 2.74 -4.03 -0.39; H 1.42 -3.37 -0.33; H 2.95 -5.41 -0.88; O 2.87 -4.46 1.26; Si 4.06 -5.42 1.83; H 3.96 -5.52 3.30; H 4.12 -6.75 1.18; O 5.43 -4.57 1.40; Si 5.29 -2.95 1.27; H 6.55 -2.39 0.74; H 4.83 -2.37 2.53"}]}], "rates": {"°C": [100, 200, 300, 400], "log10_rate_constant_cm3_per_molecule_and_s": {"ωB97M-V": [-31.8, -28.4, -26.1, -24.5], "PW6B95-D3(BJ)": [-31.4, -28.1, -25.8, -24.2], "PBE0-D3(BJ)": [-31.9, -28.4, -26.1, -24.5], "r²SCAN-D4": [-32.9, -29.2, -26.8, -25.0], "range": [1.5, 1.1, 1.0, 0.8]}, "ωB97M-V_log10_chance_per_collision": [-22.2, -18.8, -16.6, -15.0], "ωB97M-V_limited_at_300_°C_by": "a saddle", "ωB97M-V_tunnelling_factor_at_the_highest_saddle": [1.0, 1.0, 1.0, 1.0]}, "doubts": ["Some of these results are doubtful; see the notes after them."], "notes_on_the_results": {"doubts": ["On the potential the singlet saddle's descent towards the reactants stops in a strained form, about 98 kJ/mol over them. The way between the two wasn't sought, so the barrier may be higher."]}, "run_times": ["search over shapes, conformers and spins, with the learned potential OrbMol-v2, 2 runs (12 to 14 atoms): 23 to 45 s each on 4 vCPUs (AMD EPYC, Intel Xeon).", "ωB97X-D3(BJ) relaxations and vibrations, and single points in four functionals, in PySCF, 2 runs (12 to 14 atoms): 376 to 528 s each on 8 vCPUs (AMD EPYC).", "search over shapes, conformers and spins, with the learned potential OrbMol-v2 (26 atoms): 307 s on 16 vCPUs (AMD EPYC).", "ωB97X-D3(BJ) relaxations and vibrations, and single points in four functionals, in PySCF (26 atoms): 3,249 s on 32 vCPUs (Intel Xeon).", "search for a reaction's path, with the learned potential OrbMol-v2, 2 runs (26 atoms): 1,088 to 1,296 s each on 16 vCPUs (AMD EPYC).", "ωB97X-D3(BJ) saddle search and vibrations, and single points in four functionals, in PySCF (26 atoms): 7,115 s on 32 vCPUs (AMD EPYC)."]}